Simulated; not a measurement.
{"material": "amorphous Si₄₉La₄₆Y₅ oxynitride with 27% N", "family": "silicate, aluminate and oxynitride glasses", "design": {"Al": 0, "Mg": 0, "Sr": 0, "La": 46, "Y": 5, "Sc": 0, "Ta": 0, "Ti": 0, "nitrogen": 27}, "nominal_atomic_percent": {"Si": 19.31, "La": 18.13, "Y": 1.97, "O": 44.23, "N": 16.36}, "method": "One small cell of this glass, which a learned potential quenched from the melt. r²SCAN in the DFT code relaxed the atoms without spin, in a cell whose volume the potential had set, and HSE06 was run on the result. A gap lies between a cell's highest filled and lowest empty levels at Γ, so tail and defect states count. The formation energy is from the elements' crystals and O₂ and N₂ molecules, with no correction. The quench is many orders of magnitude faster than any real melt's, and the glass has no hydrogen or pores, so a deposited film may be denser or lighter. This composition may crystallise, unmix or lose nitrogen when it is really melted.", "check_against_measurements": "None of these values has been checked against measurements.", "atoms_in_the_cell": {"La": 14, "N": 13, "O": 35, "Si": 16, "Y": 1}, "shows_crystalline_order": false, "formation_energy_ev_per_atom": -2.797, "r2scan_gap_ev": 3.483, "hse06_gap_ev": 4.479, "relaxation": {"converged": true, "steps": 12, "energy_change_ev": -0.146, "largest_force_left_ev_per_angstrom": 0.04}, "structure_from_the_learned_potential": {"cubic_cell_side_angstrom": 10.449, "positions_angstrom": {"La": [[3.566, 1.199, 1.474], [10.428, 10.178, 9.035], [1.584, 4.089, 3.765], [0.72, 10.356, 5.446], [6.131, 7.488, 3.384], [5.631, 2.347, 8.706], [10.036, 6.938, 1.69], [6.72, 6.588, 10.041], [7.47, 10.379, 1.141], [3.192, 4.984, 10.408], [8.717, 2.633, 6.697], [10.323, 5.674, 8.341], [4.786, 4.746, 6.051], [5.107, 0.739, 5.244]], "N": [[9.38, 1.622, 2.13], [7.028, 9.934, 6.402], [5.899, 4.914, 3.5], [8.776, 5.82, 6.328], [0.98, 1.46, 0.425], [1.606, 1.492, 8.218], [5.626, 2.4, 2.136], [1.389, 0.164, 2.908], [9.14, 8.462, 4.896], [8.445, 6.097, 3.544], [3.012, 8.775, 9.098], [2.185, 8.212, 6.233], [4.289, 0.542, 7.675]], "O": [[7.729, 4.232, 1.684], [4.219, 3.007, 4.423], [5.663, 8.798, 8.548], [5.686, 4.269, 0.025], [3.946, 9.843, 3.536], [6.395, 5.448, 7.847], [3.68, 3.124, 7.381], [2.676, 1.193, 5.722], [6.397, 2.62, 6.598], [9.916, 9.691, 1.042], [0.467, 6.347, 4.806], [7.909, 9.984, 9.157], [8.116, 3.272, 4.053], [4.387, 7.084, 0.391], [9.171, 3.556, 8.65], [1.968, 7.944, 3.527], [9.743, 0.567, 7.065], [0.354, 4.679, 2.015], [2.958, 5.839, 4.87], [7.374, 2.226, 0.072], [6.25, 6.853, 5.694], [0.032, 2.495, 4.621], [0.546, 8.019, 8.345], [7.234, 8.026, 1.343], [9.143, 5.949, 10.303], [2.934, 9.157, 1.327], [6.846, 9.704, 3.76], [1.162, 3.887, 9.715], [3.334, 2.577, 10.071], [3.459, 4.023, 2.207], [7.748, 7.663, 7.925], [1.778, 6.967, 0.483], [4.913, 0.15, 10.268], [2.435, 6.204, 8.185], [8.711, 0.739, 4.627]], "Si": [[7.146, 9.235, 7.913], [7.583, 4.669, 3.318], [7.97, 9.691, 5.006], [2.134, 7.795, 7.885], [9.188, 2.04, 3.719], [4.844, 3.643, 3.055], [3.022, 7.978, 0.198], [0.244, 0.579, 1.689], [9.243, 6.74, 4.947], [2.979, 1.612, 7.272], [2.524, 9.355, 2.924], [7.294, 6.429, 6.872], [1.957, 7.123, 4.995], [1.737, 2.332, 9.643], [6.541, 3.263, 1.012], [4.405, 9.821, 8.883]], "Y": [[9.627, 3.468, 0.455]]}}, "structure_relaxed_by_dft": {"cubic_cell_side_angstrom": 10.449, "positions_angstrom": {"La": [[3.539, 1.22, 1.442], [0.01, 10.142, 9.031], [1.572, 4.097, 3.789], [0.769, 10.34, 5.425], [6.33, 7.479, 3.479], [5.583, 2.416, 8.703], [9.98, 6.999, 1.696], [6.683, 6.576, 10.053], [7.474, 10.375, 1.129], [3.078, 5.015, 0.086], [8.726, 2.527, 6.761], [10.346, 5.662, 8.351], [4.811, 4.746, 6.036], [5.13, 0.766, 5.263]], "N": [[9.391, 1.663, 2.149], [7.048, 9.928, 6.388], [5.899, 4.887, 3.518], [8.817, 5.796, 6.36], [0.964, 1.486, 0.396], [1.577, 1.509, 8.175], [5.615, 2.396, 2.141], [1.388, 0.188, 2.864], [9.009, 8.381, 4.791], [8.463, 6.004, 3.562], [2.999, 8.821, 9.082], [2.193, 8.225, 6.235], [4.282, 0.596, 7.673]], "O": [[7.748, 4.181, 1.707], [4.196, 3.006, 4.436], [5.65, 8.815, 8.512], [5.678, 4.305, 0.082], [3.916, 9.888, 3.552], [6.456, 5.395, 7.89], [3.638, 3.155, 7.319], [2.674, 1.202, 5.696], [6.363, 2.625, 6.591], [9.88, 9.74, 1.038], [0.473, 6.356, 4.797], [7.909, 9.984, 9.147], [8.075, 3.201, 4.093], [4.353, 7.087, 0.348], [9.181, 3.512, 8.672], [1.93, 8.004, 3.548], [9.771, 0.442, 7.04], [0.462, 4.728, 1.965], [2.956, 5.857, 4.841], [7.345, 2.225, 0.056], [6.279, 6.803, 5.745], [0.016, 2.517, 4.669], [0.554, 8.002, 8.314], [7.362, 7.975, 1.37], [9.12, 5.914, 10.341], [2.957, 9.164, 1.329], [6.833, 9.794, 3.732], [1.149, 3.905, 9.674], [3.314, 2.609, 10.04], [3.447, 3.995, 2.232], [7.751, 7.655, 7.938], [1.733, 7.048, 0.455], [4.912, 0.151, 10.253], [2.461, 6.211, 8.206], [8.776, 0.688, 4.621]], "Si": [[7.149, 9.228, 7.903], [7.574, 4.593, 3.336], [7.962, 9.699, 4.976], [2.146, 7.787, 7.878], [9.196, 2.026, 3.754], [4.839, 3.622, 3.075], [3.01, 8.013, 0.172], [0.231, 0.617, 1.68], [9.247, 6.689, 4.954], [2.952, 1.64, 7.237], [2.526, 9.381, 2.914], [7.331, 6.386, 6.914], [1.966, 7.143, 4.992], [1.723, 2.352, 9.595], [6.538, 3.255, 1.019], [4.403, 9.845, 8.852]], "Y": [[9.647, 3.49, 0.46]]}}, "run_times": ["a learned potential's quench at 7 K/ps in LAMMPS, 4 melts to a run, 4 runs (401 atoms): 3,003 to 3,776 s each on 4 vCPUs (AMD EPYC).", "a learned potential's quench of 6 small cells in LAMMPS (81 atoms): 211 s on 4 vCPUs (AMD EPYC).", "r²SCAN relaxation, 6 runs (79 to 81 atoms): 29 to 181 s each on 16 vCPUs (AMD EPYC, Intel Xeon).", "r²SCAN single point, 6 runs (79 to 81 atoms): 7 to 12 s each on 16 vCPUs (AMD EPYC).", "HSE06 single point, 6 runs (79 to 81 atoms): 15 to 36 s each on 16 vCPUs (AMD EPYC)."]}